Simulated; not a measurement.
{"reaction": "Rh(CH2CHCH2)(CO)2 + HI → RhI(CO)2 + CH3CHCH2", "what": "Protolysis in the gas: the I of HI takes the place of CH2CHCH2 on Rh, and that leaves with its H.", "abbreviations": {"CH2CHCH2": "allyl"}, "about": "One reaction of two uncharged molecules in the gas. The first is a precursor for atomic layer or chemical vapour deposition, a fragment of one or the product of its earlier exchanges, and the other a co-reactant, etchant, by-product or radical that it may meet. Such reactions run where doses overlap, and are only analogues of those on a surface. The reaction was listed by rule, so the same pair may react faster in another way, and its molecules may never have been made. Each is taken as a monomer, though some, such as BH3 and many of Al's, dimerise. Formulas show which atoms are joined, and no multiple bonds.", "method": {"program": "PySCF 2.15.1, in Gaussian basis sets with density fitting. Elements beyond Kr have scalar-relativistic core potentials, and lighter ones no relativity.", "search": "The learned potential OrbMol-v2 searched each molecule's shapes, conformers and spins. It sought the path from random guesses with the bonds half made, and by drawing the free molecules together, and followed each saddle down on both sides. Isomers of one complex are taken to interconvert freely.", "structures": "The lowest few forms of each molecule and the lowest path's saddles were relaxed in ωB97X-D3(BJ), in def2-TZVP with def2-SVP on C and H. So were that path's intermediates, and the reactants' complex and the deepest one where the potential binds them by over 34 kJ/mol, in one whole spin. That functional also gave the harmonic vibrations (by finite differences), the dipoles, the Mayer bond orders and the Hirshfeld charges, whose free atoms are spherical, spin-restricted Hartree–Fock ones.", "energies": "Single points on those structures in def2-TZVPD, with no counterpoise correction. ωB97M-V is the main method, and each molecule has the spin that is lowest in it. Open shells are unrestricted, and so is a singlet saddle, pair's complex or molecule with a partly filled d shell, where ωB97X-D3(BJ) finds that lower. Those states were tested for stability only in that functional, from which the others start. The d⁰ molecules of Cr, Ru and Os were tested too, unless a doubt says otherwise, but are taken as open shells only where all four functionals prefer that by 8 kJ/mol or more, since exact exchange favours it. Other singlet molecules are restricted and untested. r²SCAN has no exact exchange, and usually puts barriers too low. Spin–orbit coupling is left out, but for the levels of free O, OH and halogen atoms, which are from separate first-order PBE0 runs in our DFT code.", "CCSD(T)": "On restricted Hartree–Fock orbitals with a frozen core, in def2-TZVPP, plus MP2's change on going to def2-QZVPP. It isn't extrapolated to a complete basis. Transition metals' outer s and p shells, and the d shells of Ga to Br and In to I, are correlated in these valence bases with no counterpoise correction, which overbinds their saddles and complexes (by up to 26 kJ/mol, or 39%, in a few tests in MP2).", "thermal_terms": "Ideal gases at 1 bar, of rigid rotors with unscaled harmonic vibrations, each in one conformer. The entropy of modes under about 100 cm⁻¹ is damped by Grimme's formula. All the methods share these terms.", "rates": "Transition-state theory from the free reactants over each saddle, with Eckart's tunnelling. That is in series with their meeting, as hard spheres 5 Å across, and with the products' parting, by detailed balance with such a meeting (or for a single product, with its falling apart at kT/h). They're forward rates, in the limit of high pressure, with any complex in a steady state. An error of 10 kJ/mol changes one eightfold at 300 °C. The shared entropies' error can be tenfold too, and isn't in the spread."}, "known_errors": ["Against measurements on small molecules, ωB97M-V missed three of our five marks. Its reaction enthalpies are off by 7 kJ/mol on average (8%) in 27 cases with no transition metal, which passed, and by 20 (24%) in 14 with one, which missed. Its 16 rates of abstraction are off threefold on average, which passed. Its 12 other rates are off twentyfold, and their changes between like cases by 106%, which missed. The worst are its only two of transition metals: Ti(NMe2)4 with NH3 is ten million times too slow, for no known reason, and Fe(CO)4 with H2, which changes spin, 20,000 times too fast. Its 20 activation energies are off by 7 kJ/mol (42%), which missed. In that order CCSD(T), which lacks that Ti case, is off by 6%, 16%, elevenfold, eightfold and 21%. Four more cases have no calculated rate. Nearly all the rates are of silanes and germanes, and none is of Mo, W, Ru, Rh or Ir, nor of an exchange between centres, a silylation, an addition to an oxo or a transfer of O.", "In 47 random cases with a rate, most of them small, a separate search from other random starts gave one over ten times higher in 1 (2%), by 300,000 times, and over ten times lower in 2.", "DFT refines only the potential's lowest saddle for a stage, unless that fails. "], "molecules": {"Rh(CH2CHCH2)(CO)2": {"spin": "singlet", "reacting_bonds": ["Rh–C 2.17 Å, order 0.55; summed over that group's 3 donor atoms, 1.51"], "charges_e": ["Rh +0.16"], "dipole_D": 2.03, "symmetry_number": 1}, "HI": {"spin": "singlet", "reacting_bonds": ["H–I 1.61 Å, order 0.99"], "dipole_D": 0.51, "symmetry_number": 1}, "RhI(CO)2": {"spin": "singlet", "reacting_bonds": ["Rh–I 2.53 Å, order 0.92"], "charges_e": ["Rh +0.21"], "dipole_D": 3.03, "symmetry_number": 1}, "CH3CHCH2": {"spin": "singlet", "reacting_bonds": ["H–C 1.10 Å, order 0.96"], "dipole_D": 0.39, "symmetry_number": 1}}, "reaction_enthalpy_at_298_K_kJ_mol": {"ωB97M-V": 0.7, "PW6B95-D3(BJ)": -5.4, "PBE0-D3(BJ)": -3.0, "r²SCAN-D4": 2.2, "CCSD(T)": 3.7, "range": "9.1 kJ/mol, of values near zero", "signs": "differ"}, "of_which_zero_point_kJ_mol": 10.6, "reaction_entropy_at_298_K_J_mol_K": 42.9, "ωB97M-V_reaction_free_energy_at_1_bar_kJ_mol": {"100 °C": -15.3, "200 °C": -19.3, "300 °C": -23.2, "400 °C": -26.9}, "paths": [{"whole_spin": "singlet", "tries": 128, "path": "The lowest found. A lower one may exist.", "stages": [{"saddle_between": "the reactants' complex and an intermediate that of the reacting bonds has only the old Rh–C and the new Rh–I, by descents on the potential, whose saddle is like this one", "imaginary_mode_cm-1": "168i", "enthalpy_over_the_free_reactants_at_298_K_kJ_mol": {"ωB97M-V": 15.6, "PW6B95-D3(BJ)": 17.1, "PBE0-D3(BJ)": 7.4, "r²SCAN-D4": 2.6, "CCSD(T)": 2.6, "range": "14.5 kJ/mol, 160% of their mean size", "signs": "agree"}, "of_which_zero_point_kJ_mol": 4.7, "entropy_at_298_K_J_mol_K": -151.8, "parting": ["Rh–C 2.13 Å, order 0.50; summed over that group's 3 donor atoms, 1.84", "H–I 1.87 Å, order 0.48"], "forming": ["Rh–I 2.76 Å, order 0.57", "H–C 2.42 Å, order 0.03"], "other_bonds_between_the_two": ["Rh–H 1.67 Å, order 0.45"], "charge_on_the_first_reactants_atoms_e": 0.15, "structure_Å": "Rh 0.00 0.00 0.00; C 1.22 -1.49 1.07; H 1.92 -0.95 1.72; H 0.70 -2.33 1.54; C 1.46 -1.52 -0.32; H 1.09 -2.35 -0.94; C 1.93 -0.32 -0.92; H 2.02 -0.26 -2.01; H 2.63 0.32 -0.37; C -0.91 0.20 -1.75; O -1.40 0.35 -2.76; C -1.59 -0.26 1.05; O -2.52 -0.44 1.70; I 0.53 2.63 0.63; H 0.70 0.87 1.24"}, {"imaginary_mode_cm-1": "717i", "enthalpy_over_the_free_reactants_at_298_K_kJ_mol": {"ωB97M-V": 18.2, "PW6B95-D3(BJ)": 25.3, "PBE0-D3(BJ)": 15.0, "r²SCAN-D4": 14.2, "CCSD(T)": 11.4, "range": "13.9 kJ/mol, 83% of their mean size", "signs": "agree"}, "of_which_zero_point_kJ_mol": 9.1, "entropy_at_298_K_J_mol_K": -150.2, "parting": ["Rh–C 2.10 Å, order 0.57; summed over that group's 3 donor atoms, 1.75", "H–I 2.95 Å, order 0.06"], "forming": ["Rh–I 2.67 Å, order 0.84", "H–C 1.65 Å, order 0.29"], "other_bonds_between_the_two": ["Rh–H 1.60 Å, order 0.60"], "charge_on_the_first_reactants_atoms_e": 0.36, "structure_Å": "Rh 0.00 0.00 0.00; C 1.18 -1.67 0.91; H 1.99 -1.39 1.60; H 0.57 -2.51 1.24; C 1.41 -1.49 -0.49; H 1.03 -2.21 -1.22; C 1.96 -0.22 -0.85; H 2.08 0.03 -1.90; H 2.67 0.27 -0.17; C -0.80 0.36 -1.76; O -1.22 0.65 -2.77; C -1.73 -0.12 0.89; O -2.72 -0.15 1.44; I 0.32 2.59 0.56; H 0.68 -0.19 1.43"}], "lowest_complexes_found": [{"what": "the products' complex", "enthalpy_over_the_free_reactants_at_298_K_kJ_mol": {"ωB97M-V": -118.3, "PW6B95-D3(BJ)": -117.3, "PBE0-D3(BJ)": -121.2, "r²SCAN-D4": -117.2, "range": "4.0 kJ/mol, 3% of their mean size", "signs": "agree"}, "entropy_at_298_K_J_mol_K": -132.0, "parting": ["Rh–C 2.29 Å, order 0.42; summed over that group's 3 donor atoms, 0.83", "H–I 4.78 Å, order 0.00"], "forming": ["Rh–I 2.61 Å, order 0.77", "H–C 1.10 Å, order 0.96"], "charge_on_the_first_reactants_atoms_e": 0.24}, {"what": "an intermediate that of the reacting bonds has only the old Rh–C and the new Rh–I", "enthalpy_over_the_free_reactants_at_298_K_kJ_mol": {"ωB97M-V": -36.2, "PW6B95-D3(BJ)": -25.4, "PBE0-D3(BJ)": -31.5, "r²SCAN-D4": -35.3, "range": "10.8 kJ/mol, 34% of their mean size", "signs": "agree"}, "entropy_at_298_K_J_mol_K": -146.0, "parting": ["Rh–C 2.18 Å, order 0.44; summed over that group's 3 donor atoms, 1.68", "H–I 2.91 Å, order 0.03"], "forming": ["Rh–I 2.64 Å, order 0.87", "H–C 2.50 Å, order 0.03"], "other_bonds_between_the_two": ["Rh–H 1.55 Å, order 0.84"], "charge_on_the_first_reactants_atoms_e": 0.38}]}], "rates": {"°C": [100, 200, 300, 400], "log10_rate_constant_cm3_per_molecule_and_s": {"ωB97M-V": [-16.9, -16.3, -15.9, -15.6], "PW6B95-D3(BJ)": [-17.7, -16.9, -16.4, -16.0], "PBE0-D3(BJ)": [-16.3, -15.8, -15.5, -15.2], "r²SCAN-D4": [-16.2, -15.7, -15.3, -15.1], "CCSD(T)": [-15.8, -15.4, -15.1, -14.9], "range": [1.9, 1.5, 1.3, 1.1]}, "ωB97M-V_log10_chance_per_collision": [-7.3, -6.8, -6.4, -6.1], "ωB97M-V_limited_at_300_°C_by": "a saddle"}, "run_times": ["search over shapes, conformers and spins, with the learned potential OrbMol-v2, 4 runs (2 to 13 atoms): 7 to 55 s each on 4 vCPUs (AMD EPYC, Intel Xeon).", "ωB97X-D3(BJ) relaxations and vibrations, and single points in four functionals, in PySCF (13 atoms): 844 s on 8 vCPUs (Intel Xeon).", "ωB97X-D3(BJ) relaxations and vibrations, and single points in four functionals, in PySCF, 2 runs (2 to 9 atoms): 11 to 117 s each on 4 vCPUs (AMD EPYC).", "ωB97X-D3(BJ) relaxations and vibrations, and single points in four functionals, in PySCF (6 atoms): 2,351 s on 16 vCPUs (AMD EPYC).", "search for a reaction's path, with the learned potential OrbMol-v2, 2 runs (15 atoms): 375 to 460 s each on 16 vCPUs (AMD EPYC).", "ωB97X-D3(BJ) saddle search and vibrations, and single points in four functionals, in PySCF, 2 runs (15 atoms): 857 to 937 s each on 8 vCPUs (AMD EPYC).", "ωB97X-D3(BJ) relaxation of a complex, its vibrations, and single points in four functionals, in PySCF, 2 runs (15 atoms): 1,121 to 1,991 s each on 8 vCPUs (AMD EPYC, Intel Xeon).", "CCSD(T) in a triple-zeta basis, and MP2 in that and a quadruple-zeta one, in PySCF, 2 runs (15 atoms): 4,107 to 5,506 s each on 32 vCPUs (AMD EPYC, Intel Xeon).", "CCSD(T) in a triple-zeta basis, and MP2 in that and a quadruple-zeta one, in PySCF, 2 runs (6 to 13 atoms): 530 to 2,794 s each on 16 vCPUs (AMD EPYC).", "CCSD(T) in a triple-zeta basis, and MP2 in that and a quadruple-zeta one, in PySCF, 2 runs (2 to 9 atoms): 5 to 78 s each on 4 vCPUs (AMD EPYC, Intel Xeon)."]}